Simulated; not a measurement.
{"material": "P-1 Ca₂V₂O₇(101) on Fm-3m Rb₂PbCl₆(100)", "family": "junctions of semiconductors and insulators", "design": {"substrate": "Rb2PbCl6", "film": "Ca2V2O7", "fit": 1}, "method": "One abrupt interface between two stoichiometric slabs in vacuum, at 0 K, with the film strained to the substrate. Indices are on the axes of each space group's standard setting. Each crystal was relaxed beforehand in r²SCAN+rVV10 in VASP. The learned potential PET-MAD ranked its faces and endings, and with D3 chose the arrangement, and but for magnetic metals and some other magnets set the film's thinning and inner displacements and each slab's far face, which DFT holds as they are. r²SCAN+rVV10 in our DFT code (PAW, 480 eV, dipole correction) relaxed up to 6 Å on each side of the interface, and the same atoms of each slab alone, for up to three pairs of endings. The values are those of the pair with the highest work of separation less the cost of its two cuts, which is the potential's less what the bare slabs gain in DFT. Band edges are those of the unstrained bulk crystals in HSE06, plus any spin–orbit shift from r²SCAN in VASP, lined up by the atoms' potentials in each slab's middle, and followed to the interface along any field there.", "check_against_measurements": {"summary": "The valence offsets were compared with published measurements on 103 pairs, whatever face was measured, and the conduction offsets on 40, many of them derived from measured gaps. They were 0.91 and 0.93 eV off (root mean square). Half of the valence offsets were within 0.38 eV, but 19 missed by over 1 eV, and the worst by 3.9 eV. Sorted afterwards, those with a face that is said to be made neutral by a partly filled plane, or with a warning of a field, did no better than predicting no change, and those with a gap of over 6 eV were about 1.2 eV off. The work and the dipole are unchecked. About a fifth of the library was added after this comparison: most of its magnets, ordered alloys and semimetals, every crystal of over 24 atoms, and those with Pr, Nd or a noble gas.", "properties": {"valence offset": {"bar": "missed, with a mean error in a change of 0.92 eV, against a bar of 0.35 and 1.76 for predicting no change", "least_change_taken_as_resolved": "0.95 eV"}, "conduction offset": {"bar": "missed, with a mean error in a change of 0.70 eV, against a bar of 0.35 and 1.42 for predicting no change", "least_change_taken_as_resolved": "0.95 eV"}}}, "known_limit": "Our DFT code often warns that a k-mesh, which is shifted off Γ, lacks the crystal's symmetry. For 107 bulk crystals with that warning, the HSE06 gaps were within 0.1 eV of VASP's. Its effect on the slabs is untested.", "warnings": ["Nothing tests how far the two crystals would react in time, or whether this interface could be grown. Other faces, endings or oxygen contents can give very different values."], "caution": "Some of these results are doubtful; see the notes after them.", "substrate": {"formula": "Rb2PbCl6", "space_group": "Fm-3m", "lattice_lengths_A": [10.141, 10.141, 10.141], "face": "(100)", "cells_in_the_ending": 1, "outer_planes_before_relaxing": "RbCl, PbCl₄ at 2.5 Å (the cut goes through a plane of Rb₂Cl₂, and leaves it partly filled, with RbCl)", "on_the_relaxed_bare_face": "each element's outermost atom lies at a depth of 0.0 Å for Cl, 0.5 Å for Rb and 2.6 Å for Pb", "hse06_gap_eV": 2.28, "r2scan_rvv10_gap_without_spin_orbit_coupling_eV": 1.46, "spin_orbit_coupling_included": true, "bare_ionisation_energy_eV": 6.99, "bare_electron_affinity_eV": 4.72}, "film": {"formula": "Ca2V2O7", "space_group": "P-1", "lattice_lengths_A": [6.649, 6.915, 6.995], "face": "(101)", "cells_in_the_ending": 1, "outer_planes_before_relaxing": "CaO, V at 0.8 Å, O₂ at 1.3 Å, O₂ at 2.0 Å", "on_the_relaxed_bare_face": "each element's outermost atom lies at a depth of 0.0 Å for O, 0.6 Å for Ca and 1.1 Å for V", "note": "The lattice lengths are the unstrained crystal's, and the bare levels the strained film's.", "hse06_gap_eV": 4.51, "r2scan_rvv10_gap_without_spin_orbit_coupling_eV": 3.19, "spin_orbit_coupling_included": false, "bare_ionisation_energy_eV": 7.31, "bare_electron_affinity_eV": 2.8}, "fit": "1 cell of Ca₂V₂O₇(101) on 1 of Rb₂PbCl₆(100), with [10-1] along [011], in 51.4 Å² and 133 atoms; the film is strained by +4.7% and −1.6% in the plane and −0.3% along its normal", "values": {"valence_offset_eV": 0.26, "conduction_offset_eV": 2.49, "work_of_separation_J_per_m2": 0.64, "shortest_distance_across_A": 2.71, "interface_dipole_eV": 0.57, "alignment": "staggered (type II), with the lower conduction edge in Rb₂PbCl₆ and the higher valence edge in Ca₂V₂O₇"}, "standard_errors": {}, "definitions": {"valence_offset_eV": "The film's valence edge less the substrate's.", "conduction_offset_eV": "The film's conduction edge less the substrate's.", "work_of_separation_J_per_m2": "The energy to part the interface into two relaxed slabs, with the film still strained.", "shortest_distance_across_A": "The shortest distance between an atom of the substrate and one of the film.", "interface_dipole_eV": "How far joining raises the film's levels against the substrate's, from where a common vacuum level puts them."}, "search": ["the learned potential PET-MAD, with D3's dispersion, relaxed 32 placings, and has a work of separation of 0.69 J/m² for this one", "Rb₂PbCl₆ ends, before relaxing and in one cell of its face, in RbCl, PbCl₄ at 2.5 Å (the cut goes through a plane of Rb₂Cl₂, and leaves it partly filled, with RbCl)", "Ca₂V₂O₇ ends, before relaxing and in one cell of its face, in CaO, V at 0.8 Å, O₂ at 1.3 Å, O₂ at 2.0 Å"], "other_endings": [], "bonding": "shortest distance across 2.71 Å (O–Rb, the film's atom first); contacts within 1.17 times their covalent radii and 0.7 Å of both atoms' shortest: O–Rb 7.8 per nm² at 2.71–3.14 Å, Ca–Cl 5.8 per nm² at 3.05–3.07 Å", "structure": {"cell_A": [[7.171, 0.0, 0.0], [0.0, 7.171, 0.0], [0.0, 0.0, 64.0]], "symbols": "Rb Cl Pb Cl Cl Cl Cl Cl Rb Rb Cl Pb Cl Cl Cl Cl Cl Rb Rb Cl Pb Cl Cl Cl Cl Cl Rb Rb Cl Pb Cl Cl Cl Cl Cl Rb Rb Cl Pb Cl Cl Cl Cl Cl Rb O Ca V O O O O O Ca O V V O Ca O O O O O O V Ca Ca V O O O O O O Ca O V V O Ca O O O O O O V Ca Ca V O O O O O O Ca O V V O Ca O O O O O O V Ca Ca V O O O O O O Ca O V V O Ca O O O O O V Ca O", "substrate_atoms": 45, "positions_from_the_learned_potential_A": [[7.16, 3.58, 8.06], [7.17, 7.16, 7.52], [0.0, 7.16, 10.08], [5.39, 1.79, 10.12], [1.78, 5.36, 10.12], [5.39, 5.36, 10.13], [1.78, 1.79, 10.12], [0.01, 7.17, 12.62], [3.59, 7.17, 12.64], [0.0, 3.58, 12.72], [3.58, 3.58, 12.68], [3.59, 3.59, 15.22], [1.79, 5.38, 15.22], [5.38, 1.79, 15.22], [1.79, 1.79, 15.22], [5.38, 5.38, 15.22], [3.59, 3.59, 17.76], [0.0, 3.59, 17.76], [3.59, 0.0, 17.76], [0.0, 0.0, 17.76], [0.0, 0.0, 20.29], [5.38, 1.79, 20.29], [1.79, 5.38, 20.29], [5.38, 5.38, 20.29], [1.79, 1.79, 20.29], [0.0, 0.0, 22.83], [3.59, 0.0, 22.83], [0.0, 3.59, 22.83], [3.59, 3.59, 22.83], [3.59, 3.59, 25.37], [1.79, 5.38, 25.37], [5.38, 1.79, 25.37], [1.79, 1.79, 25.37], [5.38, 5.38, 25.37], [3.61, 3.63, 27.91], [7.14, 3.54, 27.83], [3.58, 7.16, 27.89], [7.1, 6.99, 27.99], [0.02, 0.07, 30.51], [5.34, 1.76, 30.46], [1.94, 5.51, 30.53], [5.41, 5.37, 30.7], [1.74, 1.88, 30.27], [0.11, 7.13, 33.02], [0.3, 3.6, 32.76], [1.35, 4.48, 56.48], [1.41, 2.28, 55.81], [1.04, 5.7, 55.37], [1.94, 0.01, 55.52], [6.61, 5.99, 55.17], [6.87, 2.31, 54.47], [3.06, 2.63, 54.31], [1.38, 4.93, 53.72], [3.29, 0.36, 53.57], [4.08, 5.16, 53.57], [2.87, 4.02, 53.34], [6.77, 1.7, 52.92], [5.5, 0.59, 52.84], [6.25, 5.42, 52.83], [1.08, 0.84, 52.52], [6.48, 3.07, 51.87], [2.82, 3.5, 51.74], [3.2, 0.17, 51.3], [0.54, 5.81, 51.05], [4.95, 5.35, 50.74], [1.45, 7.17, 50.71], [4.61, 2.95, 50.39], [1.03, 3.63, 50.25], [4.14, 6.53, 49.89], [0.66, 1.21, 49.88], [4.99, 0.74, 49.49], [2.41, 6.35, 49.33], [2.85, 3.05, 48.84], [6.36, 3.49, 48.76], [4.48, 5.55, 48.12], [6.59, 1.19, 47.87], [7.17, 6.0, 47.82], [5.99, 4.81, 47.67], [2.87, 2.46, 47.23], [1.7, 1.27, 47.08], [2.28, 6.08, 47.03], [4.38, 1.72, 46.78], [2.5, 3.78, 46.15], [6.02, 4.21, 46.07], [6.46, 0.92, 45.57], [3.89, 6.52, 45.42], [1.04, 6.05, 45.03], [4.73, 0.73, 45.01], [0.67, 3.63, 44.66], [4.26, 4.31, 44.52], [0.2, 0.04, 44.17], [3.89, 1.9, 44.16], [1.05, 1.42, 43.76], [5.64, 7.04, 43.6], [6.08, 3.74, 43.12], [2.42, 4.17, 43.03], [0.54, 6.23, 42.4], [2.65, 1.87, 42.15], [3.23, 6.68, 42.1], [2.05, 5.49, 41.95], [6.1, 3.14, 41.51], [4.93, 1.95, 41.36], [5.51, 6.77, 41.31], [0.44, 2.4, 41.06], [5.73, 4.46, 40.43], [2.08, 4.89, 40.35], [2.52, 1.6, 39.85], [7.12, 0.03, 39.7], [4.27, 6.74, 39.3], [0.79, 1.42, 39.29], [3.9, 4.31, 38.94], [0.26, 5.0, 38.83], [3.48, 0.78, 38.46], [7.14, 2.62, 38.46], [4.42, 2.13, 38.19], [1.71, 0.65, 37.86], [2.07, 4.52, 37.47], [5.59, 4.87, 37.31], [3.83, 7.12, 36.7], [5.87, 2.52, 36.42], [6.57, 0.15, 36.25], [5.28, 6.22, 36.23], [2.08, 3.97, 35.87], [0.84, 2.88, 35.56], [1.66, 0.39, 35.57], [3.54, 2.97, 35.61], [1.99, 5.3, 34.82], [5.09, 5.59, 34.71], [5.54, 2.22, 34.07], [3.11, 0.83, 33.74], [3.9, 2.35, 33.93], [3.56, 5.82, 33.06], [3.39, 3.53, 32.87]], "relaxed_positions_A": [[7.16, 3.58, 8.06], [7.17, 7.16, 7.52], [0.0, 7.16, 10.08], [5.39, 1.79, 10.12], [1.78, 5.36, 10.12], [5.39, 5.36, 10.13], [1.78, 1.79, 10.12], [0.01, 7.17, 12.62], [3.59, 7.17, 12.64], [0.0, 3.58, 12.72], [3.58, 3.58, 12.68], [3.59, 3.59, 15.22], [1.79, 5.38, 15.22], [5.38, 1.79, 15.22], [1.79, 1.79, 15.22], [5.38, 5.38, 15.22], [3.59, 3.59, 17.76], [0.0, 3.59, 17.76], [3.59, 0.0, 17.76], [0.0, 0.0, 17.76], [0.0, 0.0, 20.29], [5.38, 1.79, 20.29], [1.79, 5.38, 20.29], [5.38, 5.38, 20.29], [1.79, 1.79, 20.29], [0.0, 0.0, 22.83], [3.59, 0.0, 22.83], [0.0, 3.59, 22.83], [3.59, 3.59, 22.83], [3.59, 3.59, 25.37], [1.79, 5.38, 25.37], [5.38, 1.79, 25.37], [1.79, 1.79, 25.37], [5.38, 5.38, 25.37], [3.61, 3.62, 27.9], [7.15, 3.56, 27.89], [3.59, 7.19, 27.94], [7.11, 7.03, 27.97], [0.02, 0.08, 30.5], [5.36, 1.79, 30.45], [1.92, 5.5, 30.5], [5.4, 5.39, 30.64], [1.77, 1.88, 30.29], [0.07, 7.13, 33.0], [0.26, 3.65, 32.75], [1.35, 4.46, 56.46], [1.4, 2.27, 55.79], [1.04, 5.68, 55.35], [1.94, -0.01, 55.5], [6.61, 5.98, 55.15], [6.86, 2.29, 54.45], [3.06, 2.61, 54.29], [1.38, 4.91, 53.7], [3.28, 0.34, 53.55], [4.07, 5.14, 53.55], [2.87, 4.0, 53.32], [6.77, 1.68, 52.9], [5.5, 0.57, 52.82], [6.25, 5.4, 52.81], [1.08, 0.82, 52.5], [6.48, 3.05, 51.85], [2.81, 3.48, 51.72], [3.19, 0.16, 51.28], [0.53, 5.79, 51.03], [4.94, 5.33, 50.72], [1.45, 7.15, 50.69], [4.6, 2.93, 50.37], [1.02, 3.61, 50.23], [4.14, 6.51, 49.87], [0.65, 1.2, 49.86], [4.99, 0.72, 49.47], [2.4, 6.34, 49.31], [2.84, 3.04, 48.82], [6.36, 3.47, 48.74], [4.48, 5.53, 48.1], [6.58, 1.17, 47.85], [7.16, 5.98, 47.8], [5.99, 4.79, 47.65], [2.87, 2.44, 47.21], [1.69, 1.25, 47.06], [2.27, 6.07, 47.01], [4.38, 1.7, 46.77], [2.49, 3.76, 46.13], [6.01, 4.19, 46.05], [6.46, 0.9, 45.55], [3.88, 6.5, 45.4], [1.03, 6.04, 45.01], [4.72, 0.72, 44.99], [0.66, 3.61, 44.64], [4.25, 4.29, 44.5], [0.2, 0.03, 44.15], [3.88, 1.88, 44.14], [1.05, 1.41, 43.74], [5.63, 7.02, 43.58], [6.07, 3.72, 43.1], [2.42, 4.15, 43.01], [0.54, 6.22, 42.38], [2.64, 1.85, 42.13], [3.22, 6.67, 42.08], [2.05, 5.48, 41.93], [6.1, 3.12, 41.49], [4.92, 1.93, 41.34], [5.5, 6.75, 41.29], [0.44, 2.39, 41.04], [5.73, 4.45, 40.41], [2.07, 4.87, 40.33], [2.52, 1.59, 39.83], [7.11, 0.01, 39.68], [4.26, 6.72, 39.28], [0.79, 1.4, 39.27], [3.89, 4.3, 38.92], [0.26, 4.99, 38.82], [3.48, 0.76, 38.45], [7.16, 2.6, 38.42], [4.41, 2.12, 38.16], [1.72, 0.61, 37.85], [2.07, 4.5, 37.43], [5.6, 4.86, 37.29], [3.84, 7.11, 36.66], [5.87, 2.5, 36.41], [6.58, 0.13, 36.22], [5.29, 6.2, 36.2], [2.07, 3.96, 35.84], [0.83, 2.86, 35.53], [1.66, 0.38, 35.57], [3.53, 2.97, 35.57], [1.98, 5.3, 34.79], [5.09, 5.56, 34.68], [5.53, 2.22, 34.04], [3.1, 0.83, 33.72], [3.89, 2.35, 33.88], [3.56, 5.81, 33.06], [3.39, 3.53, 32.81]], "largest_force_eV_per_A": 0.053}, "notes_on_the_results": {"warnings": ["Rb₂PbCl₆'s bare levels, and so the dipole, are those of its partly filled plane, and may be far from a real surface's. So may the line-up, where the crystals hardly bond."]}, "run_times": ["structure search with the learned potential PET-MAD and D3 (133 atoms): 470 s on 16 vCPUs (Intel Xeon).", "r²SCAN+rVV10 potentials and edges of a bulk crystal in our DFT code, 2 runs (9 to 22 atoms): 5 to 8 s each on 16 vCPUs (AMD EPYC).", "HSE06 band edges of a bulk crystal in our DFT code (9 atoms): 6 s on 16 vCPUs (AMD EPYC).", "HSE06 band edges of a bulk crystal in our DFT code (22 atoms): 12 s on 60 vCPUs (AMD EPYC).", "r²SCAN+rVV10 relaxation of a slab in our DFT code, 3 runs (45 to 133 atoms): 17 to 525 s each on 16 vCPUs (AMD EPYC, Intel Xeon).", "r²SCAN+rVV10 single point of a slab in our DFT code, 3 runs (45 to 133 atoms): 44 to 308 s each on 16 vCPUs (AMD EPYC, Intel Xeon)."]}